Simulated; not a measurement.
{"subject": "Diffusion of Ru along the Σ3 (112)[1-10] symmetric tilt boundary of Mo (bcc)", "series": ["Solutes and the host's own atoms diffusing along the Σ3 (112)[1-10] symmetric tilt boundary of Mo (bcc), in which the moving element changes", "Diffusion of Ru along grain boundaries of Mo (bcc), in which the boundary changes", "Diffusion of Ru along the Σ3 (112)[1-10] symmetric tilt boundary of metals, in which the host changes"], "method": "Plane-wave PAW r²SCAN, at a cutoff of 450 eV, with no spin–orbit coupling, zero-point energy, tunnelling or entropy. The periodic cell has 120 sites and one defect, 8.9 Å from its images. Its size is fixed, as are the atoms at its second boundary, 12.9 Å away. The perfect crystal's cell has 128 sites, and meshes that are about as dense. A learned potential proposed the defect's forms and the hops between them, some of several atoms at once, within about 4.5 Å of the boundary. An optimiser of ours then relaxed on r²SCAN's forces the forms that might be lowest, and the forms and saddles of the lowest routes, aiming at 0.03 eV/Å, on 6 k-points and with a Gaussian smearing of 0.25 eV. Those runs had no spin. Hops in which atoms pass from site to site in a ring round the cell were left out. Each relaxed hop was traced from end to end, in steps that move no atom by more than about 1 Å, so a short one may have no points but its ends and its top. No frequencies were calculated. Each energy is a single point on 30 k-points, with a search for lower electronic states, extrapolated from a smearing of 0.15 eV. There the program solves a few k-points and interpolates to the rest, and the search's trials take a coarser mesh. The other methods are such single points on r²SCAN's deciding structures, on 30 k-points, scaled to their own volume of Mo: PBEsol (360 eV, lengths × 0.9932) and RPBE (360 eV, lengths × 1.008). Lengths, charges and moments are r²SCAN's. A route is a chain of hops that carries Ru on without end, at least partly along the named direction, and its migration barrier is its highest point over that defect's lowest form. A guest and its vacancy or extra atom travel together, within about half the cell's width, so routes on which they part are left out. Each activation energy counts from the lowest state in its own cell, so where the boundary binds the mover it can have a higher one than the crystal and still carry more. An activation energy adds the cost of forming that defect from the lowest state of Ru in the same cell, with the host's atoms taken from or given to the perfect crystal.", "known_errors": "In random cases without a gap, a second search, twice as hard and on another potential, changed the easiest direction's value by 0.03 eV on average (2% of the mean value), and by over 0.1 eV in 4 of 32, and the other direction's by 0.02 eV on average (1% of the mean value), and by over 0.1 eV in 3 of 32. In tests, mostly of metals' grain boundaries, a new search in a cell of about twice the area changed the easiest direction's value by 0.15 eV on average (8% of the mean value), and by over 0.1 eV in 7 of 12, and the other direction's by 0.13 eV on average (6% of the mean value), and by over 0.1 eV in 3 of 11. One ordered boundary or interface at 0 K isn't a real one, which is more disordered and has many routes.", "lab_check": "This sort missed its lab check, of activation energies in metals. Differences between guests in one metal were off by 0.41 eV, or 148% of their measured size. Differences between metals' self-diffusion were off by 0.50 eV, or 54% of their measured size. Most guests' measurements are of the triple product, which includes segregation, and were compared with the route's top over the guest in the perfect crystal. The median of three of our higher-energy boundaries stood for a polycrystal. Each was taken in its easiest direction, though a real polycrystal needs the harder ones too.", "clean_boundary": {"method": "r²SCAN", "crystal": "bcc", "sigma": 3, "disorientation_deg": 60.0, "energy_J_m2": 0.627, "excess_volume_A": 0.07, "work_of_separation_J_m2": 5.64, "roomiest_hole_radius_A": 1.95, "roomiest_hole_radius_in_the_bulk_A": 1.76, "repeat_in_coincidence_cells": 1, "found_by": "A search of 3,682 trials on interatomic potentials, ranked by the learned PET-MAD, varied the grains' slide, the boundary's number of atoms and its repeat, at the crystal's composition. r²SCAN relaxed the lowest candidates, and this is the lowest of those that ended soundly, or the simplest that ties with it."}, "in_the_perfect_crystal": [{"defect": "Ru on a site", "searched": {"PET-MAD": {"starts": 5, "forms": 1}, "r²SCAN": {"forms": 1}}, "forms": [{"form": "A", "Ru": {"neighbours_A": {"Mo": [2.74, 2.74, 2.74, 2.74, 2.74, 2.74, 2.74, 2.75, 3.12, 3.12, 3.12, 3.12, 3.12, 3.12]}, "next_atom_beyond_those_A": 4.45, "Voronoi_volume_A3": 15.7, "from_the_nearest_Mo_site_A": 0.0, "Bader_charge_e": -0.86}, "over_the_lowest_form_eV": {"r²SCAN": 0.0}}], "lowest_form_over_the_lowest_state_of_Ru_here_eV": {"r²SCAN": 0.0, "PBEsol": 0.0, "RPBE": 0.0}}, {"defect": "Ru in place of Mo, with one Mo vacancy", "searched": {"PET-MAD": {"starts": 25, "forms": 5, "paths": 10}, "r²SCAN": {"forms": 2, "paths": 2, "further_tops_looked_at": 1}}, "forms": [{"form": "A", "Ru": {"neighbours_A": {"Mo": [2.69, 2.71, 2.72, 2.72, 2.73, 2.73, 2.73, 3.11, 3.12, 3.12, 3.13, 3.13, 3.13]}, "next_atom_beyond_those_A": 4.44, "Voronoi_volume_A3": 17.0, "from_the_nearest_Mo_site_A": 0.01, "Bader_charge_e": -0.82}, "emptiest_Mo_site_before_it_was_emptied": {"neighbours_A": {"Mo": [2.73, 2.73, 2.73, 2.73, 2.73, 2.73, 2.73, 2.73, 3.15, 3.15, 3.15, 3.15, 3.15, 3.15]}, "next_atom_beyond_those_A": 4.46, "Voronoi_volume_A3": 15.6}, "nearest_atom_to_that_site_now_A": 2.69, "Ru_to_that_A": 2.74, "over_the_lowest_form_eV": {"r²SCAN": 0.0}}, {"form": "B", "Ru": {"neighbours_A": {"Mo": [2.69, 2.69, 2.7, 2.7, 2.77, 2.77, 2.77, 2.77, 3.12, 3.12, 3.12, 3.12, 3.18]}, "next_atom_beyond_those_A": 4.39, "Voronoi_volume_A3": 15.9, "from_the_nearest_Mo_site_A": 0.05, "Bader_charge_e": -0.93}, "emptiest_Mo_site_before_it_was_emptied": {"neighbours_A": {"Mo": [2.73, 2.73, 2.73, 2.73, 2.73, 2.73, 2.73, 2.73, 3.15, 3.15, 3.15, 3.15, 3.15, 3.15]}, "next_atom_beyond_those_A": 4.46, "Voronoi_volume_A3": 15.6}, "nearest_atom_to_that_site_now_A": 2.7, "Ru_to_that_A": 3.1, "over_the_lowest_form_eV": {"r²SCAN": 0.2}}], "lowest_form_over_the_lowest_state_of_Ru_here_eV": {"r²SCAN": 2.68, "PBEsol": 2.62, "RPBE": 2.41}, "main_hops": [{"hop": 1, "between_forms": ["A", "A"], "atoms_that_move_A": [["Ru", 2.75]], "Ru_at_the_top": {"neighbours_A": {"Mo": [2.65, 2.65, 2.65, 2.65, 2.65, 2.65]}, "next_atom_beyond_those_A": 3.34, "Voronoi_volume_A3": 19.0, "Bader_charge_e": -0.61}, "top_over_its_two_ends_eV": {"r²SCAN": [1.16, 1.16]}, "top_over_the_lowest_form_eV": {"r²SCAN": 1.16}}, {"hop": 2, "between_forms": ["A", "B"], "atoms_that_move_A": [["Mo", 2.67]], "Mo_at_the_top": {"neighbours_A": {"Mo": [2.62, 2.63, 2.68, 2.69, 2.72], "Ru": [2.64]}, "next_atom_beyond_those_A": 3.24, "Voronoi_volume_A3": 19.2, "Bader_charge_e": 0.22}, "top_over_its_two_ends_eV": {"r²SCAN": [1.24, 1.05]}, "top_over_the_lowest_form_eV": {"r²SCAN": 1.24}}], "lowest_route_in_any_direction": {"hops_in_a_repeat": 5, "repeat_A": 2.74, "highest_hop": 2, "migration_barrier_eV": {"r²SCAN": 1.24, "PBEsol": 1.13, "RPBE": 1.09}}}, {"defect": "Ru as an interstitial, or on a site beside an interstitial Mo atom", "not_calculated": "The learned potential put this defect's forms, and any routes that it found, over 1 eV above another's."}], "at_the_boundary": [{"defect": "Ru on a site", "searched": {"PET-MAD": {"starts": 20, "forms": 4}, "r²SCAN": {"forms": 3}}, "forms": [{"form": "A", "Ru": {"height_A": 1.4, "neighbours_A": {"Mo": [2.68, 2.68, 2.69, 2.69, 2.71, 2.76, 2.82, 2.82, 3.05, 3.11, 3.12, 3.12, 3.12]}, "next_atom_beyond_those_A": 3.83, "Voronoi_volume_A3": 15.7, "from_the_nearest_Mo_site_A": 0.07, "Bader_charge_e": -0.85}, "over_the_lowest_form_eV": {"r²SCAN": 0.0}}, {"form": "B", "Ru": {"height_A": 0.0, "neighbours_A": {"Mo": [2.72, 2.73, 2.73, 2.76, 2.77, 2.77, 2.77, 2.78, 3.13, 3.13, 3.13, 3.13, 3.2, 3.2]}, "next_atom_beyond_those_A": 4.42, "Voronoi_volume_A3": 16.1, "from_the_nearest_Mo_site_A": 0.05, "Bader_charge_e": -0.84}, "over_the_lowest_form_eV": {"r²SCAN": 0.04}}], "lowest_form_over_the_lowest_state_of_Ru_here_eV": {"r²SCAN": 0.0, "PBEsol": 0.0, "RPBE": 0.0}}, {"defect": "Ru in place of Mo, with one Mo vacancy", "searched": {"PET-MAD": {"starts": 111, "forms": 85, "paths": 717}, "r²SCAN": {"forms": 28, "paths": 19, "further_tops_looked_at": 27}}, "forms": [{"form": "A", "Ru": {"height_A": 1.39, "neighbours_A": {"Mo": [2.64, 2.64, 2.67, 2.68, 2.72, 2.82, 2.82, 3.01, 3.1, 3.1, 3.15, 3.15]}, "next_atom_beyond_those_A": 3.71, "Voronoi_volume_A3": 17.1, "from_the_nearest_Mo_site_A": 0.09, "Bader_charge_e": -0.8}, "emptiest_Mo_site_before_it_was_emptied": {"height_A": 1.36, "neighbours_A": {"Mo": [2.69, 2.71, 2.71, 2.72, 2.73, 2.73, 2.77, 2.77, 3.13, 3.14, 3.14, 3.17, 3.17]}, "next_atom_beyond_those_A": 3.85, "Voronoi_volume_A3": 15.9}, "nearest_atom_to_that_site_now_A": 2.56, "Ru_to_that_A": 2.65, "over_the_lowest_form_eV": {"r²SCAN": 0.0}}, {"form": "B", "Ru": {"height_A": 0.03, "neighbours_A": {"Mo": [2.68, 2.71, 2.72, 2.73, 2.73, 2.74, 2.76, 3.1, 3.14, 3.15, 3.15, 3.16, 3.18]}, "next_atom_beyond_those_A": 4.42, "Voronoi_volume_A3": 16.9, "from_the_nearest_Mo_site_A": 0.05, "Bader_charge_e": -0.85}, "emptiest_Mo_site_before_it_was_emptied": {"height_A": 1.36, "neighbours_A": {"Mo": [2.69, 2.71, 2.71, 2.72, 2.73, 2.73, 2.77, 2.77, 3.13, 3.14, 3.14, 3.17, 3.17]}, "next_atom_beyond_those_A": 3.85, "Voronoi_volume_A3": 15.9}, "nearest_atom_to_that_site_now_A": 2.52, "Ru_to_that_A": 2.82, "over_the_lowest_form_eV": {"r²SCAN": 0.07}}, {"form": "C", "Ru": {"height_A": 2.61, "neighbours_A": {"Mo": [2.7, 2.71, 2.71, 2.72, 2.73, 2.74, 2.74, 3.08, 3.11, 3.12, 3.12, 3.13, 3.16]}, "next_atom_beyond_those_A": 4.41, "Voronoi_volume_A3": 17.0, "from_the_nearest_Mo_site_A": 0.02, "Bader_charge_e": -0.81}, "emptiest_Mo_site_before_it_was_emptied": {"height_A": 1.36, "neighbours_A": {"Mo": [2.69, 2.71, 2.71, 2.72, 2.73, 2.73, 2.77, 2.77, 3.13, 3.14, 3.14, 3.17, 3.17]}, "next_atom_beyond_those_A": 3.85, "Voronoi_volume_A3": 15.9}, "nearest_atom_to_that_site_now_A": 2.56, "Ru_to_that_A": 2.72, "over_the_lowest_form_eV": {"r²SCAN": 0.22}}, {"form": "D", "Ru": {"height_A": 2.59, "neighbours_A": {"Mo": [2.65, 2.7, 2.71, 2.73, 2.75, 2.75, 2.76, 2.76, 3.11, 3.11, 3.11, 3.15, 3.16]}, "next_atom_beyond_those_A": 4.4, "Voronoi_volume_A3": 15.8, "from_the_nearest_Mo_site_A": 0.04, "Bader_charge_e": -0.93}, "emptiest_Mo_site_before_it_was_emptied": {"height_A": 1.36, "neighbours_A": {"Mo": [2.69, 2.71, 2.71, 2.72, 2.73, 2.73, 2.77, 2.77, 3.13, 3.14, 3.14, 3.17, 3.17]}, "next_atom_beyond_those_A": 3.85, "Voronoi_volume_A3": 15.9}, "nearest_atom_to_that_site_now_A": 2.56, "Ru_to_that_A": 3.11, "over_the_lowest_form_eV": {"r²SCAN": 0.35}}, {"form": "E", "Ru": {"height_A": 1.4, "neighbours_A": {"Mo": [2.65, 2.67, 2.68, 2.69, 2.76, 2.76, 2.8, 3.06, 3.1, 3.1, 3.13, 3.13]}, "next_atom_beyond_those_A": 3.83, "Voronoi_volume_A3": 17.2, "from_the_nearest_Mo_site_A": 0.06, "Bader_charge_e": -0.8}, "emptiest_Mo_site_before_it_was_emptied": {"height_A": 2.61, "neighbours_A": {"Mo": [2.71, 2.71, 2.72, 2.73, 2.73, 2.73, 2.73, 2.76, 3.14, 3.14, 3.14, 3.14, 3.15, 3.19]}, "next_atom_beyond_those_A": 4.44, "Voronoi_volume_A3": 15.6}, "nearest_atom_to_that_site_now_A": 2.66, "Ru_to_that_A": 2.69, "over_the_lowest_form_eV": {"r²SCAN": 0.44}}, {"form": "F", "Ru": {"height_A": 2.62, "neighbours_A": {"Mo": [2.69, 2.69, 2.69, 2.7, 2.73, 2.73, 2.75, 3.1, 3.11, 3.12, 3.12, 3.12, 3.16]}, "next_atom_beyond_those_A": 4.42, "Voronoi_volume_A3": 16.9, "from_the_nearest_Mo_site_A": 0.05, "Bader_charge_e": -0.8}, "emptiest_Mo_site_before_it_was_emptied": {"height_A": 2.61, "neighbours_A": {"Mo": [2.71, 2.71, 2.72, 2.73, 2.73, 2.73, 2.73, 2.76, 3.14, 3.14, 3.14, 3.14, 3.15, 3.19]}, "next_atom_beyond_those_A": 4.44, "Voronoi_volume_A3": 15.6}, "nearest_atom_to_that_site_now_A": 2.66, "Ru_to_that_A": 2.78, "over_the_lowest_form_eV": {"r²SCAN": 0.6}}, {"form": "G", "Ru": {"height_A": 2.62, "neighbours_A": {"Mo": [2.69, 2.7, 2.7, 2.71, 2.72, 2.72, 2.77, 3.09, 3.1, 3.1, 3.11, 3.11, 3.17]}, "next_atom_beyond_those_A": 4.41, "Voronoi_volume_A3": 16.8, "from_the_nearest_Mo_site_A": 0.01, "Bader_charge_e": -0.81}, "emptiest_Mo_site_before_it_was_emptied": {"height_A": 2.61, "neighbours_A": {"Mo": [2.71, 2.71, 2.72, 2.73, 2.73, 2.73, 2.73, 2.76, 3.14, 3.14, 3.14, 3.14, 3.15, 3.19]}, "next_atom_beyond_those_A": 4.44, "Voronoi_volume_A3": 15.6}, "nearest_atom_to_that_site_now_A": 2.63, "Ru_to_that_A": 2.74, "over_the_lowest_form_eV": {"r²SCAN": 0.61}}, {"form": "H", "Ru": {"height_A": 2.64, "neighbours_A": {"Mo": [2.66, 2.67, 2.67, 2.67, 2.71, 2.77, 2.78, 2.82, 3.03, 3.09, 3.1, 3.11, 3.13]}, "next_atom_beyond_those_A": 3.99, "Voronoi_volume_A3": 15.5, "from_the_nearest_Mo_site_A": 0.11, "Bader_charge_e": -0.88}, "emptiest_Mo_site_before_it_was_emptied": {"height_A": 1.36, "neighbours_A": {"Mo": [2.69, 2.71, 2.71, 2.72, 2.73, 2.73, 2.77, 2.77, 3.13, 3.14, 3.14, 3.17, 3.17]}, "next_atom_beyond_those_A": 3.85, "Voronoi_volume_A3": 15.9}, "nearest_atom_to_that_site_now_A": 1.73, "Ru_to_that_A": 4.36, "host_atoms_well_off_their_sites": 2, "over_the_lowest_form_eV": {"r²SCAN": 0.73}}], "lowest_form_over_the_lowest_state_of_Ru_here_eV": {"r²SCAN": 2.46, "PBEsol": 2.48, "RPBE": 2.25}, "main_hops": [{"hop": 1, "between_forms": ["C", "E"], "atoms_that_move_A": [["Ru", 2.69]], "Ru_at_the_top": {"height_A": 1.84, "neighbours_A": {"Mo": [2.64, 2.64, 2.65, 2.66, 2.66, 2.71]}, "next_atom_beyond_those_A": 3.11, "Voronoi_volume_A3": 18.7, "Bader_charge_e": -0.66}, "top_over_its_two_ends_eV": {"r²SCAN": [1.13, 0.91]}, "top_over_the_lowest_form_eV": {"r²SCAN": 1.35}}, {"hop": 2, "between_forms": ["one that isn't listed", "one that isn't listed"], "atoms_that_move_A": [["Mo", 2.67]], "Mo_at_the_top": {"height_A": 1.73, "neighbours_A": {"Mo": [2.63, 2.64, 2.67, 2.74, 2.74, 2.75]}, "next_atom_beyond_those_A": 3.1, "Voronoi_volume_A3": 19.1, "Bader_charge_e": 0.1}, "top_over_the_lowest_form_eV": {"r²SCAN": 1.39}}, {"hop": 3, "between_forms": ["G", "F"], "atoms_that_move_A": [["Ru", 2.78]], "Ru_at_the_top": {"height_A": 2.59, "neighbours_A": {"Mo": [2.6, 2.6, 2.6, 2.84, 2.84, 2.87, 2.97, 2.97, 2.97]}, "next_atom_beyond_those_A": 3.4, "Voronoi_volume_A3": 18.2, "Bader_charge_e": -0.67}, "top_over_its_two_ends_eV": {"r²SCAN": [0.81, 0.82]}, "top_over_the_lowest_form_eV": {"r²SCAN": 1.41}}, {"hop": 4, "between_forms": ["C", "one that isn't listed"], "atoms_that_move_A": [["Mo", 2.64]], "Mo_at_the_top": {"height_A": 1.32, "neighbours_A": {"Mo": [2.6, 2.64, 2.66, 2.76, 2.81, 2.81, 3.07, 3.09], "Ru": [3.1]}, "next_atom_beyond_those_A": 3.53, "Voronoi_volume_A3": 19.0, "Bader_charge_e": 0.12}, "top_over_the_lowest_form_eV": {"r²SCAN": 1.42}}, {"hop": 5, "between_forms": ["E", "one that isn't listed"], "atoms_that_move_A": [["Mo", 2.64]], "Mo_at_the_top": {"height_A": 1.76, "neighbours_A": {"Mo": [2.63, 2.66, 2.69, 2.72, 2.74, 2.74, 3.1, 3.15, 3.18]}, "next_atom_beyond_those_A": 3.62, "Voronoi_volume_A3": 19.1, "Bader_charge_e": 0.1}, "top_over_the_lowest_form_eV": {"r²SCAN": 1.43}}, {"hop": 6, "between_forms": ["G", "D"], "atoms_that_move_A": [["Mo", 2.6]], "Mo_at_the_top": {"height_A": 1.79, "neighbours_A": {"Mo": [2.61, 2.67, 2.73, 2.73, 2.74, 3.03, 3.13, 3.21], "Ru": [2.69]}, "next_atom_beyond_those_A": 3.57, "Voronoi_volume_A3": 19.0, "Bader_charge_e": 0.17}, "top_over_its_two_ends_eV": {"r²SCAN": [0.84, 1.1]}, "top_over_the_lowest_form_eV": {"r²SCAN": 1.45}}, {"hop": 7, "between_forms": ["H", "D"], "atoms_that_move_A": [["Mo", 1.7], ["Mo", 0.9]], "Mo_at_the_top": {"height_A": 1.31, "neighbours_A": {"Mo": [2.62, 2.65, 2.67, 2.77, 2.78, 2.8, 3.07, 3.1, 3.13]}, "next_atom_beyond_those_A": 3.56, "Voronoi_volume_A3": 19.1, "Bader_charge_e": 0.09}, "top_over_its_two_ends_eV": {"r²SCAN": [0.73, 1.11]}, "top_over_the_lowest_form_eV": {"r²SCAN": 1.46}}], "lowest_route_along_[1-10]": {"hops_in_a_repeat": 14, "repeat_A": {"[1-10]": 4.46, "[11-1]": 0.0}, "highest_hop": 6, "migration_barrier_eV": {"r²SCAN": 1.45, "PBEsol": 1.33, "RPBE": 1.28}}, "lowest_route_along_[11-1]": {"highest_hop": 7, "migration_barrier_eV": {"r²SCAN": 1.46, "PBEsol": 1.37, "RPBE": 1.31}}}, {"defect": "Ru as an interstitial, or on a site beside an interstitial Mo atom", "not_calculated": "The learned potential put this defect's forms, and any routes that it found, over 1 eV above another's."}], "result": {"in the perfect crystal": {"carried_in_r²SCAN_by": "Ru in place of Mo, with one Mo vacancy", "activation_energy_eV": {"r²SCAN": 3.93, "PBEsol": 3.76, "RPBE": 3.5}}, "along [1-10]": {"carried_in_r²SCAN_by": "Ru in place of Mo, with one Mo vacancy", "activation_energy_eV": {"r²SCAN": 3.91, "PBEsol": 3.81, "RPBE": 3.53}}, "along [11-1]": {"carried_in_r²SCAN_by": "Ru in place of Mo, with one Mo vacancy", "activation_energy_eV": {"r²SCAN": 3.92, "PBEsol": 3.85, "RPBE": 3.56}}, "segregation_energy_eV_negative_if_bound": {"r²SCAN": -0.43, "PBEsol": -0.42, "RPBE": -0.41}, "easiest_top_over_the_lowest_state_in_the_perfect_crystal_eV": {"r²SCAN": 3.48, "PBEsol": 3.39, "RPBE": 3.13}, "easiest_direction_less_the_perfect_crystal_eV": {"r²SCAN": -0.02, "PBEsol": 0.05, "RPBE": 0.04}, "agreement": "In r²SCAN, PBEsol and RPBE the difference is within 0.05 eV of zero.", "with_the_segregation_energy_counted": {"about": "That difference plus the segregation energy is the change in the activation energy of the flux of Ru, while it's dilute and in equilibrium with the perfect crystal. A strongly bound one soon fills its sites, and then gains less.", "easiest_direction_less_the_perfect_crystal_eV": {"r²SCAN": -0.45, "PBEsol": -0.37, "RPBE": -0.37}, "agreement": "The methods agree on the sign. In r²SCAN, PBEsol and RPBE that flux has a lower activation energy along the boundary. They span 0.08 eV, or 18% of the largest."}, "log10_rates": {"about": "The common logarithm of (kT/h) exp(−E/kT), per second, with that activation energy as E. The prefactor is assumed, and entropies and correlation are left out, so it may be off by a few powers of ten.", "at_100_C": {"easiest direction": {"r²SCAN": -39.9, "PBEsol": -38.6, "RPBE": -34.8, "spread": 5.1}, "perfect crystal": {"r²SCAN": -40.2, "PBEsol": -37.9, "RPBE": -34.4, "spread": 5.8}}, "at_400_C": {"easiest direction": {"r²SCAN": -16.1, "PBEsol": -15.4, "RPBE": -13.3, "spread": 2.8}, "perfect crystal": {"r²SCAN": -16.3, "PBEsol": -15.0, "RPBE": -13.1, "spread": 3.2}}}}, "structures": {"of": "Ru in place of Mo, with one Mo vacancy, at the boundary, relaxed in r²SCAN", "cell_A": [[8.9117, 0.0, 0.0], [4.4559, 8.186, 0.0], [0.0, 0.0, 25.8702]], "boundary_at_z_A": 12.94, "symbols": "Mo Mo Mo Mo Mo Mo Mo Mo Mo Mo Mo Mo Mo Mo Mo Mo Mo Mo Mo Mo Mo Mo Mo Mo Mo Mo Mo Mo Mo Mo Mo Mo Mo Mo Mo Mo Mo Mo Mo Mo Mo Mo Mo Mo Mo Mo Mo Mo Mo Mo Mo Mo Mo Mo Mo Mo Mo Mo Mo Mo Mo Mo Mo Mo Mo Mo Mo Mo Mo Mo Mo Mo Mo Mo Mo Mo Mo Mo Mo Mo Mo Mo Mo Mo Mo Mo Mo Mo Mo Mo Mo Mo Mo Mo Mo Mo Mo Mo Mo Mo Mo Mo Mo Mo Mo Mo Mo Mo Mo Mo Mo Mo Mo Mo Mo Mo Mo Mo Ru", "lowest_form_A": [[2.23, 0.47, 0.0], [0.0, 2.27, 1.36], [0.0, 2.27, 24.51], [6.68, 0.47, 0.0], [4.46, 2.27, 1.36], [4.46, 2.27, 24.51], [6.68, 3.2, 0.0], [4.46, 5.0, 1.36], [4.46, 5.0, 24.51], [6.68, 5.92, 0.0], [4.46, 7.73, 1.36], [4.46, 7.73, 24.51], [11.14, 3.2, 0.0], [8.91, 5.0, 1.36], [8.91, 5.0, 24.51], [11.14, 5.92, 0.0], [8.91, 7.73, 1.36], [8.91, 7.73, 24.51], [2.23, 1.38, 2.62], [-0.0, 0.45, 3.91], [2.23, 2.28, 5.2], [-0.0, 1.39, 6.5], [2.22, 0.48, 7.78], [-0.01, 2.3, 9.1], [2.2, 1.38, 10.35], [2.18, 2.25, 12.91], [-0.01, 0.43, 14.21], [2.2, 1.36, 15.51], [-0.01, 2.26, 16.77], [2.22, 0.45, 18.09], [-0.0, 1.36, 19.38], [2.22, 2.26, 20.68], [-0.0, 0.44, 21.96], [2.23, 1.37, 23.25], [6.68, 1.38, 2.62], [4.45, 0.45, 3.91], [6.68, 2.28, 5.2], [4.45, 1.38, 6.48], [6.68, 0.48, 7.78], [4.45, 2.3, 9.05], [6.7, 1.38, 10.35], [4.45, 0.45, 11.58], [6.7, 2.25, 12.91], [4.44, 0.47, 14.27], [6.69, 1.36, 15.51], [4.45, 2.27, 16.81], [6.68, 0.45, 18.09], [4.45, 1.36, 19.39], [6.68, 2.26, 20.68], [4.45, 0.44, 21.96], [6.68, 1.37, 23.25], [6.68, 4.1, 2.62], [4.45, 3.18, 3.91], [6.68, 5.01, 5.2], [4.45, 4.11, 6.49], [6.68, 3.2, 7.79], [4.45, 5.03, 9.08], [6.68, 4.09, 10.36], [4.45, 3.18, 11.58], [6.66, 4.99, 12.9], [4.45, 3.16, 14.27], [6.69, 4.07, 15.52], [4.45, 4.99, 16.81], [6.68, 3.18, 18.09], [4.45, 4.09, 19.38], [6.68, 5.0, 20.68], [4.45, 3.17, 21.96], [6.68, 4.1, 23.25], [6.68, 6.83, 2.62], [4.45, 5.91, 3.91], [6.68, 7.74, 5.2], [4.45, 6.83, 6.49], [6.69, 5.93, 7.78], [4.45, 7.76, 9.04], [6.66, 6.84, 10.34], [4.45, 6.0, 11.6], [6.67, 7.72, 12.95], [4.45, 5.88, 14.28], [6.68, 6.81, 15.52], [4.45, 7.72, 16.82], [6.68, 5.91, 18.09], [4.45, 6.81, 19.38], [6.68, 7.72, 20.68], [4.45, 5.9, 21.96], [6.68, 6.83, 23.25], [11.14, 4.1, 2.62], [8.91, 3.18, 3.92], [11.14, 5.01, 5.19], [8.91, 4.1, 6.49], [11.14, 3.2, 7.79], [8.91, 5.0, 9.1], [11.13, 4.09, 10.36], [11.15, 4.99, 12.91], [8.9, 3.2, 14.14], [11.12, 4.07, 15.52], [8.9, 4.99, 16.78], [11.13, 3.18, 18.09], [8.91, 4.08, 19.38], [11.13, 5.0, 20.68], [8.91, 3.17, 21.96], [11.14, 4.1, 23.25], [11.14, 6.83, 2.62], [8.91, 5.91, 3.91], [11.14, 7.74, 5.19], [8.91, 6.83, 6.5], [11.13, 5.93, 7.78], [8.91, 7.76, 9.07], [11.14, 6.84, 10.34], [8.9, 5.9, 11.59], [11.13, 7.72, 12.95], [8.9, 5.9, 14.27], [11.13, 6.81, 15.52], [8.91, 7.74, 16.81], [11.13, 5.91, 18.09], [8.91, 6.81, 19.38], [11.14, 7.72, 20.68], [8.91, 5.9, 21.96], [11.14, 6.83, 23.25], [-0.01, 0.54, 11.54]], "top_of_the_easiest_route_A": [[2.23, 0.47, 0.0], [0.0, 2.27, 1.36], [0.0, 2.27, 24.51], [6.68, 0.47, 0.0], [4.46, 2.27, 1.36], [4.46, 2.27, 24.51], [6.68, 3.2, 0.0], [4.46, 5.0, 1.36], [4.46, 5.0, 24.51], [6.68, 5.92, 0.0], [4.46, 7.73, 1.36], [4.46, 7.73, 24.51], [11.14, 3.2, 0.0], [8.91, 5.0, 1.36], [8.91, 5.0, 24.51], [11.14, 5.92, 0.0], [8.91, 7.73, 1.36], [8.91, 7.73, 24.51], [2.23, 1.38, 2.62], [0.01, 0.47, 3.91], [2.24, 2.3, 5.21], [0.01, 1.4, 6.48], [2.23, 0.49, 7.76], [0.0, 2.35, 9.05], [-0.01, 0.55, 11.59], [2.2, 2.21, 13.0], [-0.04, 0.41, 14.27], [2.2, 1.32, 15.53], [-0.02, 2.25, 16.8], [2.21, 0.43, 18.1], [-0.01, 1.35, 19.39], [2.22, 2.26, 20.68], [-0.01, 0.43, 21.96], [2.22, 1.37, 23.25], [6.69, 1.38, 2.62], [4.46, 0.47, 3.9], [6.69, 2.29, 5.19], [4.46, 1.4, 6.48], [6.7, 0.49, 7.78], [4.48, 2.3, 8.99], [6.66, 1.41, 10.34], [3.62, 3.5, 11.14], [6.63, 2.26, 12.91], [4.44, 0.4, 14.27], [6.66, 1.34, 15.51], [4.43, 2.24, 16.79], [6.66, 0.44, 18.1], [4.44, 1.35, 19.39], [6.67, 2.26, 20.68], [4.45, 0.43, 21.96], [6.68, 1.36, 23.25], [6.69, 4.11, 2.62], [4.46, 3.2, 3.91], [6.69, 5.03, 5.2], [4.46, 4.13, 6.49], [6.7, 3.23, 7.76], [4.49, 5.06, 9.06], [6.7, 6.87, 10.34], [6.67, 4.12, 10.36], [6.66, 4.97, 12.89], [4.42, 3.14, 14.15], [6.65, 4.05, 15.52], [4.44, 4.96, 16.79], [6.66, 3.16, 18.09], [4.44, 4.07, 19.38], [6.67, 4.98, 20.68], [4.45, 3.17, 21.96], [6.68, 4.09, 23.25], [6.68, 6.84, 2.62], [4.46, 5.92, 3.91], [6.69, 7.75, 5.19], [4.46, 6.85, 6.48], [6.69, 5.96, 7.78], [4.46, 7.8, 9.06], [4.46, 6.05, 11.6], [6.69, 7.7, 12.93], [4.43, 5.88, 14.28], [6.66, 6.78, 15.53], [4.43, 7.71, 16.82], [6.66, 5.89, 18.1], [4.44, 6.8, 19.38], [6.67, 7.71, 20.68], [4.45, 5.89, 21.96], [6.68, 6.82, 23.25], [11.14, 4.11, 2.62], [8.91, 3.19, 3.91], [11.14, 5.01, 5.21], [8.92, 4.12, 6.5], [11.15, 3.22, 7.86], [8.91, 5.06, 9.04], [11.13, 6.83, 10.35], [8.99, 3.27, 11.5], [11.09, 4.99, 12.92], [8.87, 3.14, 14.23], [11.12, 4.05, 15.53], [8.89, 4.97, 16.8], [11.12, 3.16, 18.09], [8.9, 4.07, 19.39], [11.13, 4.98, 20.68], [8.9, 3.16, 21.96], [11.14, 4.09, 23.25], [11.14, 6.84, 2.62], [8.92, 5.92, 3.91], [11.14, 7.74, 5.2], [8.92, 6.86, 6.48], [11.15, 5.94, 7.81], [8.9, 7.78, 9.06], [8.92, 5.98, 11.56], [8.9, 8.8, 11.58], [11.11, 7.7, 12.95], [8.89, 5.86, 14.28], [11.12, 6.78, 15.54], [8.9, 7.7, 16.82], [11.12, 5.89, 18.1], [8.9, 6.8, 19.38], [11.13, 7.71, 20.68], [8.9, 5.89, 21.96], [11.14, 6.82, 23.25], [2.19, 1.38, 10.31]]}, "run_times": ["search for forms and paths on the learned potential PET-MAD, 22 runs (119 to 129 atoms): 2 to 1,276 s each on 8 vCPUs (AMD EPYC, Intel Xeon).", "search for forms and paths on the learned potential PET-MAD, 2 runs (119 to 121 atoms): 473 to 2,773 s each on 16 vCPUs (Intel Xeon).", "force constants on the learned potential PET-MAD, from which DFT's optimiser starts, 18 runs (119 to 120 atoms): 25 to 148 s each on 8 vCPUs (AMD EPYC, Intel Xeon).", "r²SCAN relaxations of forms, paths and saddles in the DFT code, 22 runs (119 to 120 atoms): 14 to 159 s each on one H100.", "r²SCAN single point, with a search for lower electronic states, in the DFT code, 22 runs (119 to 128 atoms): 34 to 66 s each on one H100.", "PBEsol stresses of the perfect crystal, for its lattice, in the DFT code (1 atoms): 5 s on 16 vCPUs (AMD EPYC).", "PBEsol single point, with a search for lower electronic states, in the DFT code, 10 runs (119 to 128 atoms): 21 to 32 s each on one H100.", "RPBE stresses of the perfect crystal, for its lattice, in the DFT code (1 atoms): 4 s on 16 vCPUs (AMD EPYC).", "RPBE single point, with a search for lower electronic states, in the DFT code, 10 runs (119 to 128 atoms): 18 to 28 s each on one H100.", "r²SCAN single point, with a search for lower electronic states, in the DFT code (120 atoms): 39 s on one H200.", "r²SCAN relaxations of forms, paths and saddles in the DFT code, 6 runs (127 to 128 atoms): 231 to 1,369 s each on 8 vCPUs (AMD EPYC 9755).", "r²SCAN single point, with a search for lower electronic states, in the DFT code (128 atoms): 265 s on 16 vCPUs (AMD EPYC).", "PBEsol single point, with a search for lower electronic states, in the DFT code (128 atoms): 26 s on one H200.", "RPBE single point, with a search for lower electronic states, in the DFT code (128 atoms): 15 s on one H200."]}